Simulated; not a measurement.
{"formula": "Co4AlS8", "space_group": "F-43m", "property": "orbital make-up of the electronic states", "method": {"name": "r²SCAN, with Löwdin's projections of the states", "program": "our DFT code", "known_error": "In our tests on 61 crystals, our DFT code and VASP agreed within 0.05 eV on a centre and 1 point on a share nine times in ten, but another choice of orbitals often changes a share by 10 to 60% of itself, and typically moves a centre by 0.1 eV, or by 0.3 for an early metal's d and 0.7 for a metal's p."}, "notes": ["Our DFT code projects the states on free atoms' orbitals, made orthogonal by Löwdin's method, and our own script averages over energy, so counts and shares are approximate.", "A shell's centre is the mean energy of the middle 80% of its filled states, over all its element's atoms, and its marks are the means around their 10% and 90% points. Its count includes its share of the bonds, so a formally empty shell has one too.", "Energies are from the Fermi level, and states are counted down to −12 eV, or −17 for Al 3p and S 3p. A shell may have gaps between its marks, so its centre is a mean and needn't be a level. Weight in a distant band can pull a mark far out, and the centre too.", "Densities of states are of both spins, and are converged to about 5%, except beside narrow peaks and in dips. Those at the Fermi level are averaged over about 0.1 eV, so beside a steep edge they take in its tail.", "The rest of the states lies in shells that aren't named, such as most elements' outer s, or in no orbital, as between the atoms. Most metals' empty p shells aren't projected on, so their neighbours' counts and shares take in part of that weight."], "caution": "The crystal's structure or ground state is in some doubt; see the notes after the results.", "structure": {"cell": {"a": 9.532}, "sites": [["Co", "16e", 0.3793, 0.3793, 0.3793], ["Al", "4a", 0, 0, 0], ["S", "16e", 0.1369, 0.1369, 0.1369], ["S", "16e", 0.6104, 0.6104, 0.6104]], "relaxed_in": "r²SCAN", "starting_structure": "a guess, made by putting other elements into a structure that a learned potential had relaxed, and scaling its cell"}, "values": {"filled_shells": {"Co 3d": {"electrons_per_atom": 7.6, "centre_eV": -1.62, "lower_mark_eV": -4.1, "upper_mark_eV": -0.4}, "Al 3p": {"electrons_per_atom": 1.6, "centre_eV": null, "lower_mark_eV": null, "upper_mark_eV": -1.6}, "S 3p": {"electrons_per_atom": 4.5, "centre_eV": -3.47, "lower_mark_eV": -5.8, "upper_mark_eV": -0.7}}, "states_at_the_fermi_level_per_eV_per_atom": 0.71, "mean_states_per_eV_per_atom_in_ranges_from_the_fermi_level": {"−1.5 to 0 eV": 1.29, "−0.3 to 0 eV": 1.01, "0 to 0.3 eV": 0.26, "0 to 1.5 eV": 0.14}, "shares_at_the_fermi_level_percent": {"S 3p": 50, "Co 3d": 47, "the rest": 3}, "states_at_the_fermi_level_per_eV_per_atom_of_its_element": {"Co 3d": 1.09, "Al 3p": 0.015, "S 3p": 0.57}}, "ground_state": {"method": "r²SCAN", "program": "our DFT code", "energy_above_hull_meV_per_atom": 59, "magnetic_order": "ferromagnetic"}, "notes_on_the_results": {"notes": ["Part of Al 3p lies far down, among the s bands, which pull its lower mark down to −13.8 eV, and can pull its centre too, which comes out at −7.50 eV, so neither is given as a value.", "Within 1.5 eV of the Fermi level the density of states, per eV and atom and averaged over about 0.1 eV, is highest (2.05) at −1.00 eV. It stays above half of that from −1.18 to −0.12 eV. Unaveraged, it is under 0.002, as in a gap or a very light band, from about +0.12 to +1.02 eV.", "The remaining notes are on the crystal's structure and ground state.", "DFT often gives a metal weak moments that the real one lacks, so this one's may not be real.", "The ground state's Fermi level lies less than 0.1 eV below a gap of about 0.9 eV, with 1 hole between them for every 13 atoms."]}, "run_times": {"this_property": ["Our DFT code, r²SCAN single point with density of states (13 atoms, 7×7×7 k-mesh, 12×12×12 k-mesh for the density of states, spin-polarised): 52 s on 16 vCPUs (AMD EPYC)."]}}